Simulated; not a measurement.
{"formula": "Zr2AlSi3", "space_group": "Amm2", "property": "orbital make-up of the electronic states", "method": {"name": "r²SCAN, with Löwdin's projections of the states", "program": "our DFT code", "known_error": "In our tests on 61 crystals, our DFT code and VASP agreed within 0.05 eV on a centre and 1 point on a share nine times in ten, but another choice of orbitals often changes a share by 10 to 60% of itself, and typically moves a centre by 0.1 eV, or by 0.3 for an early metal's d and 0.7 for a metal's p."}, "notes": ["Our DFT code projects the states on free atoms' orbitals, made orthogonal by Löwdin's method, and our own script averages over energy, so counts and shares are approximate.", "A shell's centre is the mean energy of the middle 80% of its filled states, over all its element's atoms, and its marks are the means around their 10% and 90% points. Its count includes its share of the bonds, so a formally empty shell has one too.", "Energies are from the Fermi level, and states are counted down to −17 eV. A shell may have gaps between its marks, so its centre is a mean and needn't be a level. Weight in a distant band can pull a mark far out, and the centre too.", "Densities of states are of both spins, and are converged to about 5%, except beside narrow peaks and in dips. Those at the Fermi level are averaged over about 0.1 eV, so beside a steep edge they take in its tail.", "The rest of the states lies in shells that aren't named, such as most elements' outer s, or in no orbital, as between the atoms. Most metals' empty p shells aren't projected on, so their neighbours' counts and shares take in part of that weight."], "values": {"filled_shells": {"Zr 4d": {"electrons_per_atom": 3.4, "centre_eV": -2.39, "lower_mark_eV": -6.6, "upper_mark_eV": -0.5}, "Al 3p": {"electrons_per_atom": 2.0, "centre_eV": -3.56, "lower_mark_eV": -8.9, "upper_mark_eV": -0.7}, "Si 3p": {"electrons_per_atom": 2.8, "centre_eV": -3.36, "lower_mark_eV": -7.3, "upper_mark_eV": -1.2}}, "states_at_the_fermi_level_per_eV_per_atom": 0.25, "mean_states_per_eV_per_atom_in_ranges_from_the_fermi_level": {"−1.5 to 0 eV": 0.49, "−0.3 to 0 eV": 0.32, "0 to 0.3 eV": 0.21, "0 to 1.5 eV": 0.28}, "shares_at_the_fermi_level_percent": {"Zr 4d": 66, "Si 3p": 18, "Al 3p": 8, "the rest": 7}, "states_at_the_fermi_level_per_eV_per_atom_of_its_element": {"Zr 4d": 0.51, "Al 3p": 0.12, "Si 3p": 0.094}}, "structure": {"cell": {"a": 3.709, "b": 3.774, "c": 14.649}, "sites": [["Zr", "2a", 0, 0, 0], ["Zr", "2b", 0.5, 0, 0.1987], ["Al", "2a", 0, 0, 0.3493], ["Si", "2a", 0, 0, 0.6549], ["Si", "2b", 0.5, 0, 0.5442], ["Si", "2b", 0.5, 0, 0.8501]], "relaxed_in": "r²SCAN", "starting_structure": "a guess, made by putting other elements into another crystal's structure, and relaxing or resizing it with learned potentials"}, "ground_state": {"method": "r²SCAN", "program": "our DFT code", "energy_above_hull_meV_per_atom": 19, "magnetic_order": "none"}, "notes_on_the_results": {"notes": ["Within 1.5 eV of the Fermi level the density of states, per eV and atom and averaged over about 0.1 eV, is highest (0.69) at −0.95 eV. Within 1.5 eV of the Fermi level it is lowest (0.17) at +0.75 eV."]}, "run_times": {"this_property": ["Our DFT code, r²SCAN single point with density of states (6 atoms, 10×10×10 k-mesh, 18×18×18 k-mesh for the density of states): 30 s on 16 vCPUs (AMD EPYC)."]}}